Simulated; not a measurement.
{"series": "Pairs of a vacancy of O with a defect on a site of O in polar Hf0.5Zr0.5O2 with its cations ordered, at the charge 0", "what_changes": "the partner", "about": "These values are gathered from the members' own records, and the series may have further members that aren't given here. A pair of members is compared in the methods that have both. The methods disagree on it if two put it in opposite orders, each by more than any stated margin, and it's otherwise too close to tell if one is within that margin. Signs are counted likewise. A percentage is null where the mean size is within the margin. Agreement between methods doesn't show that they're right.", "quantities": [{"quantity": "the relaxation volume, in Å³", "methods_and_checks": ["Plane-wave PAW DFT, from supercells' stresses, with each method on its own lattice. Against measurements, and as a share of their mean size, HSE06 missed the volumes of 12 dopants in Si, Ge, GaAs and diamond by 20% on average, the pressure shifts of 16 levels in Si, Ge, GaAs and InP by 19%, and the traceless dipoles of 6 defects in Si and diamond by 26%, with every clear sign right. Most of those levels' shifts are largely the band's own. No other host was checked, and so no oxide or nitride."], "members": [{"member": "C on a site of O", "HSE06": 3.7, "DD-r²SCAN": 4.1, "r²SCAN": 4.1}, {"member": "F on a site of O", "HSE06": 0.1, "DD-r²SCAN": 0.0, "r²SCAN": 0.0}, {"member": "N on a site of O", "HSE06": 0.3, "DD-r²SCAN": 0.5, "r²SCAN": 0.4}, {"member": "a vacancy of O", "HSE06": -3.9, "DD-r²SCAN": -3.8, "r²SCAN": -4.1}], "agreement": {"margin": 0.7, "all methods": {"on_each_member's_sign": {"agree": 2, "disagree": 0, "too_close_to_tell": 2}, "on_each_pair's_order": {"agree": 5, "disagree": 0, "too_close_to_tell": 1}}, "DD-r²SCAN against HSE06": {"on_each_member's_sign": {"agree": 2, "disagree": 0, "too_close_to_tell": 2}, "on_each_pair's_order": {"agree": 5, "disagree": 0, "too_close_to_tell": 1}, "mean_difference": 0.15, "mean_absolute_difference_as_percent_of_the_mean_size": 10.0, "mean_absolute_difference_in_changes_between_members_as_percent_of_their_mean_size": 7.0}, "r²SCAN against HSE06": {"on_each_member's_sign": {"agree": 2, "disagree": 0, "too_close_to_tell": 2}, "on_each_pair's_order": {"agree": 5, "disagree": 0, "too_close_to_tell": 1}, "mean_difference": 0.05, "mean_absolute_difference_as_percent_of_the_mean_size": 10.0, "mean_absolute_difference_in_changes_between_members_as_percent_of_their_mean_size": 8.7}}}]}